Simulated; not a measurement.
{"formula": "LuRuO4", "space_group": "P2_1/c", "property": "effective masses", "method": {"name": "r²SCAN without spin–orbit coupling or phonons, as the bare bands' conductivity masses, averaged over each edge's carriers at 300 K", "program": "The DFT code and BoltzTraP2 26.3.1", "known_error": "We have no test on magnets or on bands as narrow as its holes', whose masses depend strongly on the functional, and whose real carriers often hop as small polarons."}, "notes": ["A carrier's mass is the harmonic mean over directions.", "The distance to the next band is the least at one k-point, among the states within 0.1 eV of the edge.", "r²SCAN puts lutetium's filled 4f level too high, so it may form the valence top here or mix into it, where a real crystal's doesn't.", "The moments are held in their order, which a real crystal may have lost at 300 K. Another order, even of nearly the same energy, can halve or double a heavy mass.", "The remaining notes are on the crystal's structure and ground state.", "r²SCAN can choose the wrong magnetic order, or give one to a crystal that really has none."], "caution": "Some of these results are doubtful; see the notes after them.", "structure": {"cell": {"a": 7.408, "b": 5.214, "c": 7.298, "beta": 98.72}, "sites": [["Lu", "4e", 0.1527, 0.2176, 0.3892], ["Ru", "4e", 0.337, 0.729, 0.1959], ["O", "4e", 0.1078, 0.5205, 0.176], ["O", "4e", 0.1874, 0.0128, 0.1174], ["O", "4e", 0.3296, 0.6255, 0.9416], ["O", "4e", 0.4341, 0.1025, 0.8055]], "relaxed_in": "r²SCAN", "starting_structure": "a guess, made by putting other elements into another crystal's structure, and relaxing or resizing it with learned potentials"}, "values": {"electron_mass_mₑ": 1.1, "electron_masses_by_direction_mₑ": {"along c": 0.49, "along b": 1.6, "normal to the bc plane": 16}, "electron_density_of_states_mass_mₑ": 1.8, "effective_density_of_conduction_states_at_300_K_per_cm3": 6e+19, "distance_to_the_next_conduction_band_of_its_spin_eV": 0.0, "hole_mass_mₑ": 5.5, "hole_masses_by_direction_mₑ": {"along b": 3.6, "along c": 5.2, "normal to the bc plane": 14}, "hole_density_of_states_mass_mₑ": 11, "effective_density_of_valence_states_at_300_K_per_cm3": 8.8e+20, "distance_to_the_next_valence_band_of_its_spin_eV": 0.0}, "ground_state": {"method": "r²SCAN", "program": "dft", "energy_above_hull_meV_per_atom": 0, "magnetic_order": "antiferromagnetic"}, "notes_on_the_results": {"notes": ["The gap of these bands, 0.79 eV, is well under HSE06's, 1.90, so their edges may be other states than the real ones, or have other shapes.", "The magnetic cell is twice as large as the crystal's primitive cell. That folds the bands, so the next band can be the same one, brought from another wavevector.", "The remaining notes are on the crystal's structure and ground state.", "Without a U, the gap in r²SCAN of a compound with moments on an open d shell can be several times too narrow.", "The ground state leaves out spin–orbit coupling, which is strong on Ru, and can change or remove the moments, and with them the order and any gap."]}, "run_times": {"this_property": ["r²SCAN single point with band energies, 11 runs (48 atoms, 80 k-points, spin-polarised): from 38 s (bands at 1 k-point) to 4.2 min (bands at 160 k-points) on 16 vCPUs, summing to 26 min.", "BoltzTraP2, band interpolation and Boltzmann transport (48 atoms, 28 bands, 488 irreducible k-points): 19 s on 4 vCPUs (AMD EPYC).", "Together these used 7.1 vCPU-hours."]}}